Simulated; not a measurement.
{"series": "Local modes of As_Si–C_i(-1) across hosts", "what_changes": "the host", "about": "These values are gathered from the members' own records, and the series may have further members that aren't given here. A pair of members is compared in the methods that have both. The methods disagree on it if two put it in opposite orders, each by more than any stated margin, and it's otherwise too close to tell if one is within that margin. Signs are counted likewise. A percentage is null where the mean size is within the margin. Agreement between methods doesn't show that they're right.", "quantities": [{"quantity": "the harmonic wavenumber of the highest local vibrational mode of the defect's light atoms and their neighbours, in cm⁻¹", "methods_and_checks": ["Plane-wave PAW DFT in VASP, by finite displacements, in cells of 64 to 224 sites. Each method relaxes the defect itself, on one fixed lattice. A mode counts as local only outside the host's phonon bands, so a defect with none may still vibrate faster than one whose mode lies in a gap between them. Another method's value is for the mode that is highest in r²SCAN, though it may not be that method's own highest. It's r²SCAN's value times their ratio, which may be from a smaller cell or fewer k-points. A small v is a vacancy. For modes of heavier atoms, r²SCAN passed a check against 45 measured lines in semiconductors, with none in an oxide. It found no mode for one. Its harmonic values of the rest were 2.0% off on average and 9% at worst, and its changes between defects in one host were 8% off, with the right sign in 269 of the 270 that were over 3%. HSE06 was about 2% off, and PBEsol and RPBE 3 to 4% too low."], "members": [{"member": "4H-SiC", "note": "In r²SCAN it lies 41% above the host's phonon bands. The light atom with the largest share is C (59%), which is nearest to C at 1.45 Å and As at 1.74 Å.", "r²SCAN": 1346.0, "HSE06": 1372.0}, {"member": "silicon", "note": "In r²SCAN it lies 86% above the host's phonon bands. The light atom with the largest share is C (83%), which is nearest to Si at 1.81 Å and Si at 1.82 Å.", "r²SCAN": 968.0, "HSE06": 982.0, "PBEsol": 949.0, "RPBE": 952.0}], "agreement": {"margin": 10.0, "all methods": {"on_each_member's_sign": {"agree": 2, "disagree": 0}, "on_each_pair's_order": {"agree": 1, "disagree": 0}}, "HSE06 against r²SCAN": {"on_each_member's_sign": {"agree": 2, "disagree": 0}, "on_each_pair's_order": {"agree": 1, "disagree": 0}, "mean_difference": 20.0, "mean_absolute_difference_as_percent_of_the_mean_size": 1.7, "mean_absolute_difference_in_changes_between_members_as_percent_of_their_mean_size": 3.2}}}]}